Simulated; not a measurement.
{"property": "local vibrational modes of a defect", "host": "monoclinic HfO₂", "formula": "HfO2", "defect": "C on a site of O paired with Ta on a site of Hf", "symbol": "C_O–Ta_Hf", "charge": "-2", "space_group_of_the_host": "P2_1/c", "series": ["Local modes of C on a site of O paired with another defect, in monoclinic HfO₂", "Local modes of C_O–Ta_Hf in monoclinic HfO₂, by charge", "Local modes of C_O–Ta_Hf(-2) across hosts"], "method": "Every value is calculated by DFT, and not measured, in the plane-wave PAW program VASP 6.6.1, and is in the meta-GGA r²SCAN unless it's under another method's name. The cell has 96 sites, on the lattice of r²SCAN in our DFT code, with one mean-value k-point, a cutoff of 500 eV and the PAW files C_GW_new, Hf_sv_GW, O_GW_new and Ta_sv_GW. Its charge has a uniform background, and its forces no correction for that. Each run began with a rough one in PBEsol, from neutral atoms, whose mismatch in charge can set off a BRMIX warning there. The form and spin that it starts from were the lowest at this charge in HSE06, in a search of many sites, shapes and spins in our DFT code, on an earlier build, in which this charge is stable for some Fermi levels. That leaves out states whose carrier spreads into the host's bands. Such a search misses a lower form in about 4% of cases. r²SCAN relaxed that start, and moved the light atom (C#1) by ±0.02 Å along three axes. The other force constants began as the perfect supercell's in r²SCAN, with guessed springs for new bonds. Those that a local mode needs were then calculated, by further moves along it, until at least 95% of it lay along calculated moves. That analysis is by our own code. To compare methods, the screened hybrid HSE06 and the GGAs PBEsol and RPBE were each set to relax the defect in that cell, and to move it there along the highest of those modes, up to three (only the highest of a degenerate set), allowing for a small change in their shape. All keep that one lattice. Each method's own would change its values. There is no dispersion term, spin–orbit coupling, temperature or zero-point expansion of the lattice.", "lab_check": "For modes of heavier atoms, r²SCAN passed a check against 45 measured lines in semiconductors, with none in an oxide. It found no mode for one. Its harmonic values of the rest were 2.0% off on average and 9% at worst, and its changes between defects in one host were 8% off, with the right sign in 269 of the 270 that were over 3%. HSE06 was about 2% off, and PBEsol and RPBE 3 to 4% too low. Over both H and heavier atoms, 45 isotope shifts were 4.6% off. Most of the measured lines were read in abstracts, reviews and tables, and no mode in a gap of the host's bands was among them.", "known_error": "In 95 defects in oxides, nitrides and other crystals with wide gaps, a cell of about twice this size changed local modes by 0.5% on average and 2.6% at most, but for one that relaxed otherwise. A 2×2×2 k-mesh changed those of about 120 defects by 0.2% on average and 3% at most. Harder PAW files at 950 eV changed 115 defects' modes by 0.5% on average and 7% at most. Moving every atom changed three defects' by at most 0.2%. A mode near a band's edge can count as local in one cell and not in another, and one can be missed if it's weakly localised, above all in a gap, or if it lies mostly on a displaced neighbour. Under 1,000 cm⁻¹ HSE06's values, which come from its forces, are now and then rough. ", "definitions": "A local mode here lies outside the perfect crystal's phonon bands (over 1% above their top, or in a gap and 2.5% clear of them), and has at least 30% of its kinetic energy on the light atoms and their neighbours. The defect's other atoms may have modes of their own, which are given apart, and only where they were calculated and lie over 2% above the bands. The point group is that of the atoms within about 3 Å of the defect, to 0.05 Å. Modes that it makes degenerate are given as one, at their mean, since the cell's shape and its k-points can split them, and can lower the point group too. Wavenumbers are harmonic unless they're called anharmonic, and are for each element's commonest isotope. Whether a mode shows in infrared absorption or Raman scattering isn't calculated. A light atom's force constants and own wavenumbers are with every other atom held, along its three principal axes, and aren't lines of a spectrum. Its quartiles are those of the wavenumbers among which its kinetic energy along that axis is shared once all atoms move. Inside the host's bands these are rough, since they rest mostly on the perfect crystal's force constants, and are no sharp lines. A small v is a vacancy.", "notes": ["In the search this charge was not stable in r²SCAN, so it may not occur in equilibrium."], "structure_in_r²SCAN": {"shape": "One C lies on a 4-fold site of O, with 1 Ta at 2.02 Å, 3 Hf at 2.15 to 2.19 Å and 4 O at 2.65 to 2.74 Å. One Ta lies on a 7-fold site of Hf, with 1 C at 2.02 Å and 6 O at 2.06 to 2.27 Å. Those two atoms are 2.02 Å apart.", "point_group": "C1", "atoms_Å": {"C#1": "0.000 0.000 0.000", "Ta#2": "0.501 1.406 1.363", "Hf#3": "-1.581 -1.111 0.938", "Hf#4": "0.952 -1.534 -1.171", "Hf#5": "-1.153 0.968 -1.593", "O#6": "-0.600 2.569 -0.245", "O#7": "-2.467 -0.482 -0.923"}, "largest_force_left_eV/Å": 0.01}, "electrons_in_r²SCAN": {"net_spin_μB": 1, "moments_in_the_atoms'_spheres_μB": {"Ta#2": 0.55, "Hf#4": 0.05}, "least_gap_within_one_spin_at_the_k_point_eV": 0.49, "energies_of_other_net_spins_above_it_unrelaxed_eV": {"3 μB": 3.06}}, "top_of_the_host's_phonon_bands_in_r²SCAN": "820 cm⁻¹, from the force constants of a perfect cell of 144 sites. Those lack the long-range field of the longest longitudinal optical waves, which may lie higher, or in a gap. Without that field a gap among the optical bands can also close, and a mode in it then isn't listed.", "local_modes": [{"r²SCAN_wavenumber_cm⁻¹": 839, "degeneracy": 1, "lies": "2% above the host's phonon bands, but so near them that the longest longitudinal optical waves, which the cell lacks, may reach it", "shares_of_its_kinetic_energy": {"C#1": 0.78, "O#7": 0.02}, "moves_for_a_longest_of_1": {"C#1": "-0.01 -0.79 -0.62", "O#6": "-0.03 0.08 -0.03", "O#7": "0.14 0.05 0.02"}, "changes_of_bonds_with_those_moves": {"C#1–Ta#2": 0.99, "C#1–Hf#3": -0.14, "C#1–Hf#4": -0.9, "C#1–O#6": 0.79, "C#1–O#7": -0.51}, "isotopes_in_r²SCAN": [{"change": "¹³C in place of ¹²C at C#1", "no_value": "It then mixes with other modes, or no longer counts as local."}], "by_method_cm⁻¹": {"r²SCAN": 839, "HSE06": 849, "PBEsol": 821, "RPBE": 838}, "methods'_range_as_%_of_their_mean": 3.4}], "light_atoms_in_r²SCAN": [{"atom": "C#1", "neighbours_Å": {"Ta#2": 2.021, "Hf#3": 2.147, "Hf#4": 2.152, "Hf#5": 2.191, "O#6": 2.649, "O#7": 2.678}, "principal_axes": [{"axis": "0.02 0.77 0.64", "force_constant_eV/Å²": 27.7, "own_wavenumber_cm⁻¹": 792, "quartiles_cm⁻¹": [840, 840, 840]}, {"axis": "0.30 0.60 -0.74", "force_constant_eV/Å²": 18.5, "own_wavenumber_cm⁻¹": 647, "quartiles_cm⁻¹": [610, 670, 700]}, {"axis": "0.95 -0.21 0.22", "force_constant_eV/Å²": 14.6, "own_wavenumber_cm⁻¹": 575, "quartiles_cm⁻¹": [510, 580, 610]}]}], "bonds_by_method_Å": {"C#1–Ta#2": {"r²SCAN": 2.021, "HSE06": 2.032, "PBEsol": 2.013, "RPBE": 2.014}}, "host_crystal": {"primitive_cell_Å": ["5.1136 0.0000 -0.0068", "0.0000 5.1816 0.0000", "-0.8647 0.0000 5.2237"], "supercell_matrices": {"96 sites": [[0, 0, -2], [2, 0, 1], [-1, -2, 0]]}}, "run_times": ["r²SCAN relaxation, force constants and local modes, in VASP, in the small cell (96 atoms): 3,591 s on 32 vCPUs (AMD EPYC).", "HSE06 relaxation and displacements, in VASP, in the small cell (96 atoms): 10,321 s on 32 vCPUs (AMD EPYC).", "PBEsol relaxation and displacements, in VASP, in the small cell (96 atoms): 1,479 s on 32 vCPUs (AMD EPYC).", "RPBE relaxation and displacements, in VASP, in the small cell (96 atoms): 1,254 s on 32 vCPUs (AMD EPYC).", "r²SCAN single point at another spin, in VASP, in the small cell (96 atoms): 216 s on 32 vCPUs (Intel Xeon)."]}